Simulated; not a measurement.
{"material": "Cmc2₁ SrBi₂Ta₂O₉(100) on Fd-3m C(100)", "family": "junctions of semiconductors and insulators", "design": {"substrate": "C", "film": "SrBi2Ta2O9", "fit": 1}, "method": "One abrupt interface between two stoichiometric slabs in vacuum, at 0 K, with the film strained to the substrate. Indices are on the axes of each space group's standard setting. Each crystal was relaxed beforehand in r²SCAN+rVV10 in VASP. The learned potential PET-MAD ranked its faces and endings, and with D3 chose the arrangement, and but for magnetic metals and some other magnets set the film's thinning and inner displacements and each slab's far face, which DFT holds as they are. r²SCAN+rVV10 in our DFT code (PAW, 480 eV, dipole correction) relaxed up to 6 Å on each side of the interface, and the same atoms of each slab alone, for up to three pairs of endings. The values are those of the pair with the highest work of separation less the cost of its two cuts, which is the potential's less what the bare slabs gain in DFT. A bare slab of diamond, Si, Ge or SiC is then run again, as a single point, from parallel and opposed spins on its atoms that lack a fourth neighbour. If that lowers it by over 0.02 J/m², the joined cell is run from the same start. The bare slab is also started with 2 µB on any atom that has only two neighbours, and relaxed from that. A cell that spin lowers by over 0.005 J/m², and leaves with a force of over 0.3 eV/Å, is relaxed again with it, and each cell's lowest state counts. That is done for the first pair of endings, and for any other that trails it by less than the first's bare slabs gain plus 0.15 J/m², and their ranking then counts each joined cell's gain too. Band edges are those of the unstrained bulk crystals in HSE06, plus any spin–orbit shift, lined up by the atoms' potentials in each slab's middle, and followed to the interface along any field there. The spin–orbit shifts of SrBi₂Ta₂O₉ are HSE06's own, on that build. They're how far the whole zone's edges move, against the mean potential, when the coupling is turned on.", "check_against_measurements": {"summary": "The valence offsets were compared with published measurements on 103 pairs, whatever face was measured, and the conduction offsets on 40, many of them derived from measured gaps. They were 0.91 and 0.93 eV off (root mean square). Half of the valence offsets were within 0.38 eV, but 19 missed by over 1 eV, and the worst by 3.9 eV. Sorted afterwards, those with a face that is said to be made neutral by a partly filled plane, or with a warning of a field, did no better than predicting no change, and those with a gap of over 6 eV were about 1.2 eV off. The work and the dipole are unchecked. About a fifth of the library was added after this comparison: most of its magnets, ordered alloys and semimetals, every crystal of over 24 atoms, and those with Pr, Nd or a noble gas.", "properties": {"valence offset": {"bar": "missed, with a mean error in a change of 0.92 eV, against a bar of 0.35 and 1.76 for predicting no change", "least_change_taken_as_resolved": "0.95 eV"}, "conduction offset": {"bar": "missed, with a mean error in a change of 0.70 eV, against a bar of 0.35 and 1.42 for predicting no change", "least_change_taken_as_resolved": "0.95 eV"}}}, "known_limit": "Our DFT code often warns that a k-mesh, which is shifted off Γ, lacks the crystal's symmetry. For 107 bulk crystals with that warning, the HSE06 gaps were within 0.1 eV of VASP's. Its effect on the slabs is untested.", "warnings": ["Only those faces of SrBi₂Ta₂O₉ that have small cells were tried, so it may have one of lower energy.", "Nothing tests how far the two crystals would react in time, or whether this interface could be grown. Other faces, endings or oxygen contents can give very different values."], "caution": "Some of these results are doubtful; see the notes after them.", "substrate": {"formula": "C", "space_group": "Fd-3m", "lattice_lengths_A": [3.559, 3.559, 3.559], "face": "(100)", "cells_in_the_ending": 1, "outer_planes_before_relaxing": "C, C at 0.9 Å, C at 1.8 Å, C at 2.7 Å", "hse06_gap_eV": 5.3, "r2scan_rvv10_gap_without_spin_orbit_coupling_eV": 4.34, "spin_orbit_coupling_included": false, "bare_ionisation_energy_eV": null, "bare_electron_affinity_eV": null}, "film": {"formula": "SrBi2Ta2O9", "space_group": "Cmc2_1", "lattice_lengths_A": [24.755, 5.533, 5.518], "face": "(100)", "cells_in_the_ending": 1, "outer_planes_before_relaxing": "O₂, Bi₂ at 1.3 Å, O₂ at 2.3 Å (the cut goes through a plane of O₄, and leaves it partly filled, with O₂)", "on_the_relaxed_bare_face": "each element's outermost atom lies at a depth of 0.0 Å for O, 1.1 Å for Bi, 4.2 Å for Ta and 6.2 Å for Sr", "note": "The lattice lengths are the unstrained crystal's, and the bare levels the strained film's.", "hse06_gap_eV": 3.74, "r2scan_rvv10_gap_without_spin_orbit_coupling_eV": 2.9, "spin_orbit_coupling_included": true, "bare_ionisation_energy_eV": 8.66, "bare_electron_affinity_eV": 4.92}, "fit": "1 cell of SrBi₂Ta₂O₉(100) on 5 of C(100), with [010] along [01-3], in 31.7 Å² and 146 atoms; the film is strained by +2.0% and +1.7% in the plane and −1.2% along its normal", "values": {"valence_offset_eV": -1.39, "conduction_offset_eV": -2.95, "work_of_separation_J_per_m2": null, "shortest_distance_across_A": 1.23, "interface_dipole_eV": null, "alignment": "staggered (type II), with the lower conduction edge in SrBi₂Ta₂O₉ and the higher valence edge in C"}, "standard_errors": {}, "definitions": {"valence_offset_eV": "The film's valence edge less the substrate's.", "conduction_offset_eV": "The film's conduction edge less the substrate's.", "work_of_separation_J_per_m2": "The energy to part the interface into two relaxed slabs, with the film still strained.", "shortest_distance_across_A": "The shortest distance between an atom of the substrate and one of the film.", "interface_dipole_eV": "How far joining raises the film's levels against the substrate's, from where a common vacuum level puts them."}, "search": ["C ends, before relaxing and in one cell of its face, in C, C at 0.9 Å, C at 1.8 Å, C at 2.7 Å", "SrBi₂Ta₂O₉ ends, before relaxing and in one cell of its face, in O₂, Bi₂ at 1.3 Å, O₂ at 2.3 Å (the cut goes through a plane of O₄, and leaves it partly filled, with O₂)", "the far face of C, away from the interface, is capped with hydrogen, which the count of atoms includes"], "other_endings": [], "bonding": "shortest distance across 1.23 Å (O–C, the film's atom first); contacts within 1.17 times their covalent radii and 0.7 Å of both atoms' shortest: O–C 6.3 per nm² at 1.23–1.39 Å, Bi–C 9.5 per nm² at 2.37–2.52 Å", "structure": {"cell_A": [[2.516, 5.033, 0.0], [-5.033, 2.516, 0.0], [0.0, 0.0, 53.76]], "symbols": "C C C C C C C C C C C C C C C C H H C C C C C C C C C C C C C C C C H H C C C C C C C C C C C C C C C C H H C C C C C C C C C C C C C C C C H H C C C C C C C C C C C C C C C C H H O O Bi Bi O O Ta Ta O O O O Sr Sr O O O O O O Ta Ta O O Bi Bi O O O O Bi Bi O O Ta Ta O O O O Sr Sr O O O O Ta Ta O O O O Bi Bi O O", "substrate_atoms": 90, "positions_from_the_learned_potential_A": [[-2.37, 3.78, 7.98], [-2.52, 2.52, 8.82], [-1.26, 2.52, 9.72], [-1.26, 3.77, 10.6], [-2.52, 3.77, 11.49], [-2.52, 2.52, 12.38], [-1.26, 2.52, 13.27], [-1.26, 3.77, 14.16], [-2.52, 3.77, 15.04], [-2.52, 2.52, 15.93], [-1.26, 2.52, 16.82], [-1.26, 3.77, 17.7], [-2.51, 3.79, 18.57], [-2.53, 2.52, 19.41], [-1.37, 2.51, 20.37], [-1.68, 3.77, 21.22], [-2.76, 3.78, 6.97], [-1.36, 3.77, 7.73], [-2.37, 6.29, 7.98], [-2.52, 5.03, 8.82], [-1.26, 5.03, 9.72], [-1.26, 6.29, 10.6], [-2.52, 6.29, 11.49], [-2.52, 5.03, 12.38], [-1.26, 5.03, 13.27], [-1.26, 6.29, 14.16], [-2.52, 6.29, 15.04], [-2.52, 5.03, 15.93], [-1.26, 5.03, 16.82], [-1.26, 6.29, 17.7], [-2.51, 6.31, 18.6], [-2.49, 5.09, 19.46], [-1.25, 5.03, 20.39], [-0.77, 6.25, 21.25], [-2.76, 6.29, 6.97], [-1.36, 6.29, 7.73], [0.15, 1.26, 7.98], [2.51, 5.03, 8.82], [-3.78, 2.52, 9.72], [-3.77, 3.77, 10.6], [-0.0, 1.26, 11.49], [0.0, 0.0, 12.38], [-3.77, 2.52, 13.27], [-3.77, 3.77, 14.16], [-0.0, 1.26, 15.04], [0.0, 0.0, 15.93], [-3.77, 2.52, 16.82], [-3.78, 3.78, 17.72], [0.0, 1.26, 18.64], [-5.01, 2.52, 19.55], [-3.69, 2.52, 20.43], [-3.42, 3.79, 21.24], [-0.25, 1.26, 6.97], [-3.88, 3.77, 7.73], [0.15, 3.78, 7.98], [-0.01, 2.52, 8.82], [1.26, 2.52, 9.72], [1.26, 3.77, 10.6], [-0.0, 3.77, 11.49], [-0.0, 2.52, 12.38], [1.26, 2.52, 13.27], [1.26, 3.77, 14.16], [-0.0, 3.77, 15.04], [-0.0, 2.52, 15.93], [1.26, 2.52, 16.82], [1.26, 3.77, 17.72], [-0.01, 3.75, 18.59], [-0.02, 2.51, 19.54], [-3.73, 5.03, 20.39], [1.36, 3.8, 21.17], [-0.25, 3.78, 6.97], [1.15, 3.77, 7.73], [-2.37, 1.26, 7.98], [-0.01, 5.03, 8.82], [1.26, 5.03, 9.72], [-1.26, 1.26, 10.6], [-0.0, 6.29, 11.49], [-0.0, 5.03, 12.38], [1.26, 5.03, 13.27], [-1.26, 1.26, 14.16], [-0.0, 6.29, 15.04], [-0.0, 5.03, 15.93], [1.26, 5.03, 16.82], [-1.26, 1.25, 17.72], [-0.01, 6.28, 18.57], [-0.02, 4.97, 19.46], [1.19, 5.04, 20.38], [-1.66, 1.25, 21.2], [-0.25, 6.29, 6.97], [-1.36, 1.26, 7.73], [0.46, 0.93, 46.79], [-2.31, 1.69, 46.79], [-2.86, 3.3, 45.67], [1.36, 5.44, 45.67], [-0.65, 2.1, 44.4], [-1.4, 6.9, 44.4], [-0.33, 2.56, 42.6], [-1.57, 6.37, 42.59], [-1.05, 4.48, 42.65], [1.49, 3.27, 42.64], [0.29, 0.74, 42.17], [-2.26, 1.93, 42.17], [0.95, 5.08, 40.55], [-2.81, 3.84, 40.55], [-1.77, 6.19, 40.55], [-0.32, 2.83, 40.55], [-2.25, 1.89, 38.85], [0.32, 0.75, 38.86], [1.48, 3.33, 38.5], [-1.11, 4.46, 38.48], [-1.57, 6.36, 38.49], [-0.31, 2.57, 38.49], [-1.57, 6.74, 36.65], [-0.6, 2.33, 36.65], [1.37, 5.12, 35.67], [-2.59, 3.52, 35.66], [-3.28, 5.74, 34.48], [-0.85, 4.33, 34.48], [-2.1, 1.81, 34.4], [-4.53, 3.22, 34.4], [-1.33, 6.04, 33.22], [0.11, 2.61, 33.21], [0.65, 4.85, 32.23], [-2.82, 4.22, 32.23], [0.94, 5.09, 30.39], [-2.83, 3.84, 30.39], [-2.37, 1.94, 30.4], [0.22, 0.81, 30.38], [1.58, 3.27, 30.02], [-0.99, 4.41, 30.03], [-0.31, 2.56, 28.33], [-1.55, 6.35, 28.33], [-3.03, 3.68, 28.33], [0.93, 5.35, 28.33], [-1.0, 4.47, 26.62], [1.54, 3.25, 26.61], [-2.83, 3.81, 26.27], [0.94, 5.07, 26.3], [0.25, 0.72, 26.27], [-2.29, 1.96, 26.35], [-2.76, 4.1, 24.41], [0.66, 5.03, 24.4], [-0.15, 1.56, 23.03], [-1.3, 5.63, 23.6], [-0.99, 3.73, 22.42], [1.73, 3.85, 22.34]], "relaxed_positions_A": [[-2.37, 3.78, 7.98], [-2.52, 2.52, 8.82], [-1.26, 2.52, 9.72], [-1.26, 3.77, 10.6], [-2.52, 3.77, 11.49], [-2.52, 2.52, 12.38], [-1.26, 2.52, 13.27], [-1.26, 3.77, 14.16], [-2.52, 3.77, 15.04], [-2.52, 2.52, 15.93], [-1.26, 2.52, 16.82], [-1.26, 3.77, 17.71], [-2.52, 3.79, 18.59], [-2.53, 2.52, 19.43], [-1.36, 2.51, 20.37], [-1.66, 3.76, 21.23], [-2.76, 3.78, 6.97], [-1.36, 3.77, 7.73], [-2.37, 6.29, 7.98], [-2.52, 5.03, 8.82], [-1.26, 5.03, 9.72], [-1.26, 6.29, 10.6], [-2.52, 6.29, 11.49], [-2.52, 5.03, 12.38], [-1.26, 5.03, 13.27], [-1.26, 6.29, 14.16], [-2.52, 6.29, 15.04], [-2.52, 5.03, 15.93], [-1.26, 5.03, 16.82], [-1.26, 6.29, 17.7], [-2.51, 6.32, 18.61], [-2.49, 5.09, 19.48], [-1.24, 5.03, 20.4], [-0.78, 6.25, 21.27], [-2.76, 6.29, 6.97], [-1.36, 6.29, 7.73], [0.15, 1.26, 7.98], [2.51, 5.03, 8.82], [-3.78, 2.52, 9.72], [-3.77, 3.77, 10.6], [-0.0, 1.26, 11.49], [0.0, 0.0, 12.38], [-3.77, 2.52, 13.27], [-3.77, 3.77, 14.16], [0.0, 1.26, 15.04], [0.0, 0.0, 15.93], [-3.77, 2.52, 16.82], [-3.78, 3.78, 17.72], [0.0, 1.26, 18.64], [-5.01, 2.53, 19.55], [-3.69, 2.52, 20.44], [-3.41, 3.79, 21.25], [-0.25, 1.26, 6.97], [-3.88, 3.77, 7.73], [0.15, 3.78, 7.98], [-0.01, 2.52, 8.82], [1.26, 2.52, 9.72], [1.26, 3.77, 10.6], [-0.0, 3.77, 11.49], [0.0, 2.52, 12.38], [1.26, 2.52, 13.27], [1.26, 3.77, 14.16], [0.0, 3.77, 15.04], [0.0, 2.52, 15.93], [1.26, 2.52, 16.82], [1.26, 3.77, 17.72], [-0.0, 3.75, 18.6], [-0.02, 2.51, 19.54], [-3.74, 5.03, 20.41], [1.37, 3.8, 21.18], [-0.25, 3.78, 6.97], [1.15, 3.77, 7.73], [-2.37, 1.26, 7.98], [-0.01, 5.03, 8.82], [1.26, 5.03, 9.72], [-1.26, 1.26, 10.6], [-0.0, 6.29, 11.49], [0.0, 5.03, 12.38], [1.26, 5.03, 13.27], [-1.26, 1.26, 14.16], [0.0, 6.29, 15.04], [0.0, 5.03, 15.93], [1.26, 5.03, 16.82], [-1.26, 1.25, 17.72], [-0.01, 6.28, 18.58], [-0.02, 4.97, 19.46], [1.2, 5.05, 20.38], [-1.65, 1.25, 21.21], [-0.25, 6.29, 6.97], [-1.36, 1.26, 7.73], [0.48, 0.88, 46.84], [-2.29, 1.64, 46.84], [-2.84, 3.25, 45.72], [1.38, 5.4, 45.72], [-0.63, 2.06, 44.45], [-1.38, 6.86, 44.45], [-0.31, 2.52, 42.64], [-1.55, 6.33, 42.64], [-1.03, 4.43, 42.7], [1.51, 3.23, 42.69], [0.31, 0.7, 42.22], [-2.24, 1.88, 42.22], [0.97, 5.03, 40.6], [-2.79, 3.79, 40.6], [-1.76, 6.15, 40.6], [-0.31, 2.79, 40.6], [-2.23, 1.85, 38.9], [0.34, 0.71, 38.91], [1.5, 3.29, 38.54], [-1.09, 4.41, 38.53], [-1.55, 6.31, 38.54], [-0.3, 2.53, 38.54], [-1.55, 6.69, 36.7], [-0.59, 2.29, 36.7], [1.38, 5.08, 35.72], [-2.57, 3.48, 35.71], [-3.26, 5.69, 34.53], [-0.83, 4.29, 34.53], [-2.08, 1.77, 34.45], [-4.52, 3.18, 34.45], [-1.31, 6.0, 33.27], [0.12, 2.56, 33.26], [0.67, 4.8, 32.28], [-2.8, 4.18, 32.28], [0.96, 5.05, 30.44], [-2.81, 3.8, 30.44], [-2.35, 1.9, 30.45], [0.24, 0.77, 30.43], [1.6, 3.22, 30.07], [-0.97, 4.37, 30.08], [-0.29, 2.52, 28.38], [-1.53, 6.31, 28.38], [-3.01, 3.63, 28.37], [0.95, 5.3, 28.37], [-0.98, 4.42, 26.67], [1.56, 3.2, 26.65], [-2.82, 3.76, 26.3], [0.96, 5.02, 26.34], [0.26, 0.69, 26.32], [-2.28, 1.91, 26.4], [-2.7, 4.06, 24.47], [0.67, 5.01, 24.45], [-0.15, 1.55, 23.02], [-1.26, 5.64, 23.61], [-0.98, 3.7, 22.44], [1.75, 3.86, 22.35]], "largest_force_eV_per_A": 0.098}, "spins_of_the_dangling_bonds": ["from a start with 2 µB on any atom with only two neighbours, and in our DFT code's spheres, the 5 atoms with dangling bonds on C's joining face keep 0.16 to 0.64 µB, of both signs, when it's bare, and next to none in the joined cell, which started with parallel spins", "spin on the dangling bonds of its joining face lowers C's bare slab by 0.17 J/m², once it's relaxed again", "starting the dangling bonds with spin lowers the joined cell by next to nothing"], "notes_on_the_results": {"warnings": ["Alone, the slab of C has states deep in its gap, as a face that isn't fully reconstructed does. Its bare levels, the dipole and the work may therefore be far from a real surface's, and so may the line-up where the crystals hardly bond.", "SrBi₂Ta₂O₉'s bare levels, and so the dipole, are those of its partly filled plane, and may be far from a real surface's. So may the line-up, where the crystals hardly bond.", "The crystals have begun to react or mix, and the values include that. These atoms have lost at least half of their shortest bonds to their own crystal, and are bonded to the other: 1 O of SrBi₂Ta₂O₉ (from Bi to C).", "The dangling bonds' spins were started only in the collinear ways that the method names, on structures that were found without them. r²SCAN often favours magnetism too much, and the real face may have none.", "The bare face of C has an atom with only two neighbours. Such an atom's two spins can lie parallel or paired at nearly the same energy, with quite different levels.", "The comparison with measurements had no search of the whole zone, and took every spin–orbit shift from r²SCAN, so it doesn't test how the edges of SrBi₂Ta₂O₉ are found here."], "why_null": "Values of bare_ionisation_energy_eV, bare_electron_affinity_eV, work_of_separation_J_per_m2 and interface_dipole_eV that aren't known to be sound are left out."}, "run_times": ["structure search with the learned potential PET-MAD and D3 (146 atoms): 752 s on 16 vCPUs (AMD EPYC).", "r²SCAN+rVV10 potentials and edges of a bulk crystal in our DFT code, 2 runs (2 to 28 atoms): 7 to 16 s each on 16 vCPUs (AMD EPYC).", "HSE06 band edges of a bulk crystal in our DFT code (2 atoms): 4 s on 16 vCPUs (AMD EPYC).", "HSE06 band edges of a bulk crystal in our DFT code (28 atoms): 33 s on 60 vCPUs (AMD EPYC).", "r²SCAN+rVV10 relaxation of a slab in our DFT code, 3 runs (56 to 146 atoms): 58 to 1,110 s each on 16 vCPUs (AMD EPYC, Intel Xeon).", "r²SCAN+rVV10 single point of a slab in our DFT code, 3 runs (56 to 146 atoms): 25 to 117 s each on 16 vCPUs (Intel Xeon).", "r²SCAN+rVV10 single point of a slab, from further starts of its spins, in our DFT code, 6 runs (90 to 146 atoms): 55 to 1,236 s each on 16 vCPUs (AMD EPYC, Intel Xeon).", "r²SCAN+rVV10 relaxation of a slab, from further starts of its spins, in our DFT code, 5 runs (90 atoms): 356 to 1,069 s each on 16 vCPUs (AMD EPYC, Intel Xeon).", "HSE06 band edges of C, at listed points and over the zone, in our DFT code (2 atoms): 6 s on 16 vCPUs (AMD EPYC).", "HSE06 band edges of SrBi₂Ta₂O₉, at listed points and over the zone, in our DFT code (28 atoms): 77 s on 16 vCPUs (AMD EPYC).", "HSE06 band edges of SrBi₂Ta₂O₉ over the zone, without and with spin–orbit coupling, each started from r²SCAN, in our DFT code (28 atoms): 733 s on 16 vCPUs (Intel Xeon)."]}